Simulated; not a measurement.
{"material": "Pm-3m VRh₃(110) on Fm-3m BaF₂(111)", "family": "metals on semiconductors and insulators", "design": {"substrate": "BaF2", "film": "VRh3", "fit": 1}, "method": "One abrupt interface between two stoichiometric slabs in vacuum, at 0 K, with the film strained to the substrate. Indices are on the axes of each space group's standard setting. Each crystal was relaxed beforehand in r²SCAN+rVV10 in VASP. The learned potential PET-MAD ranked its faces and endings, and with D3 chose the arrangement, and but for magnetic metals and some other magnets set the film's thinning and inner displacements and each slab's far face, which DFT holds as they are. r²SCAN+rVV10 in our DFT code (PAW, 480 eV, dipole correction) relaxed up to 6 Å on each side of the interface, and the same atoms of each slab alone, for up to three pairs of endings. The values are those of the pair with the highest work of separation less the cost of its two cuts, which is the potential's less what the bare slabs gain in DFT. Band edges are those of the unstrained bulk crystals in HSE06, plus any spin–orbit shift from r²SCAN in VASP, lined up by the atoms' potentials in each slab's middle, and followed to the interface along any field there.", "check_against_measurements": {"summary": "The barriers were compared with published measurements on 249 pairs, whatever face was measured and with a pair's two barriers related by its measured gap, and were 0.45 eV off for electrons and 0.53 for holes (root mean square), with the largest misses on wide gaps. Their differences between two substrates under one metal beat predicting none, though for electrons only narrowly without the gaps of over 5 eV, but those between two metals on one substrate didn't: they were 0.44 eV off against 0.38, though 70% of those measured at 0.2 eV or more had the right sign. The works were compared with those of 62 pairs, mostly from liquid drops on ceramics or glass and then raised by 28% (the median by which the solid metals' calculated surface energies exceed their liquids' measured surface tensions), and were 0.76 J/m² too high on average, most of all on nitrides, SiC and diamond, and their differences were worse than predicting none (1.04 against 0.54 J/m²). The dipole is unchecked. Where two metals' barriers were calculated to differ by 0.65 eV or more, the measured difference was typically a third of that, so a ranking of metals is the calculation's, and may not hold in real contacts. The 25 electron barriers that were calculated at 0.6 eV or less, with 1.5 eV or more for holes, were 0.5 eV too low on average. About a fifth of the library was added after this comparison: most of its magnets, ordered alloys and semimetals, every crystal of over 24 atoms, and those with Pr, Nd or a noble gas. Eleven electron barriers with those metals, seven of them Cr's, were then 0.77 eV off, or 0.43 without Cr on BN, which was 2.2 eV too low. Three more were stopped unfinished.", "properties": {"electron barrier": {"bar": "missed, with an error in a change of substrate of 0.63 eV, against a bar of 0.40 and 1.31 for predicting no change", "least_change_taken_as_resolved": "0.65 eV"}, "hole barrier": {"bar": "missed, with an error in a change of substrate of 0.80 eV, against a bar of 0.40 and 1.71 for predicting no change", "least_change_taken_as_resolved": "0.8 eV"}}, "failed": {"a barrier's change between two metals on one substrate": "an error of 0.44 eV, against a bar of 0.40 and 0.38 for predicting no change", "work of separation": "an error in a change of 1.04 J/m², against a bar of 0.45 and 0.54 for predicting no change"}}, "known_limit": "Against measurements of liquid metals on crystals with a gap, this method's works of separation did worse than predicting no change. They are those of ideal, clean faces, and can be many times the measured ones, above all on diamond, SiC and nitrides. Our DFT code often warns that a k-mesh, which is shifted off Γ, lacks the crystal's symmetry. For 107 bulk crystals with that warning, the HSE06 gaps were within 0.1 eV of VASP's. Its effect on the slabs is untested.", "warnings": ["Nothing tests how far the two crystals would react in time, or whether this interface could be grown. Other faces, endings or oxygen contents can give very different values."], "caution": "Some of these results are doubtful; see the notes after them.", "substrate": {"formula": "BaF2", "space_group": "Fm-3m", "lattice_lengths_A": [6.155, 6.155, 6.155], "face": "(111)", "cells_in_the_ending": 1, "outer_planes_before_relaxing": "F, Ba at 0.9 Å, F at 1.8 Å", "on_the_relaxed_bare_face": "each element's outermost atom lies at a depth of 0.0 Å for F and 0.8 Å for Ba", "hse06_gap_eV": 8.84, "r2scan_rvv10_gap_without_spin_orbit_coupling_eV": 7.31, "spin_orbit_coupling_included": true, "bare_ionisation_energy_eV": 8.92, "bare_electron_affinity_eV": 0.08}, "film": {"formula": "VRh3", "space_group": "Pm-3m", "lattice_lengths_A": [3.769, 3.769, 3.769], "face": "(110)", "cells_in_the_ending": 1, "outer_planes_before_relaxing": "VRh, Rh₂ at 1.3 Å, VRh at 2.7 Å", "on_the_relaxed_bare_face": "each element's outermost atom lies at a depth of 0.0 Å for Rh and 0.1 Å for V", "note": "The lattice lengths are the unstrained crystal's, and the bare levels the strained film's.", "bare_work_function_eV": 4.31}, "fit": "4 cells of VRh₃(110) on 5 of BaF₂(111), with [001] along [1-21], in 82.0 Å² and 170 atoms; the film is strained by +2.1% and +0.0% in the plane and −0.3% along its normal", "values": {"electron_barrier_eV": 2.63, "hole_barrier_eV": 6.21, "work_of_separation_J_per_m2": 1.06, "shortest_distance_across_A": 1.92, "interface_dipole_eV": 1.6}, "standard_errors": {}, "definitions": {"electron_barrier_eV": "The substrate's conduction edge less the Fermi level.", "hole_barrier_eV": "The Fermi level less the substrate's valence edge.", "work_of_separation_J_per_m2": "The energy to part the interface into two relaxed slabs, with the film still strained.", "shortest_distance_across_A": "The shortest distance between an atom of the substrate and one of the film.", "interface_dipole_eV": "How far joining raises the film's levels against the substrate's, from where a common vacuum level puts them."}, "search": ["the learned potential PET-MAD, with D3's dispersion, relaxed 30 placings of 3 pairs of endings, and has a work of separation of 1.31 J/m² for this one", "BaF₂ ends, before relaxing and in one cell of its face, in F, Ba at 0.9 Å, F at 1.8 Å", "VRh₃ ends, before relaxing and in one cell of its face, in VRh, Rh₂ at 1.3 Å, VRh at 2.7 Å"], "other_endings": ["in the same DFT with VRh₃ ending in Rh₂, VRh at 1.3 Å, Rh₂ at 2.7 Å, which ranks 0.22 J/m² behind: electron barrier 3.05 eV, hole barrier 5.79 eV, dipole +1.18 eV and work of separation 0.85 J/m², with a bare work function of 4.31 eV for VRh₃ and Rh–F nearest across (its joined cell's furthest atom, of F, moved 0.21 Å)", "in the same DFT with VRh₃ ending in Rh, VRh at 1.3 Å, Rh₂ at 2.7 Å (the cut goes through a plane of Rh₂, and leaves it partly filled, with Rh), which ranks 0.38 J/m² behind: electron barrier 3.17 eV, hole barrier 5.66 eV, dipole +0.91 eV and work of separation 0.89 J/m², with a bare work function of 4.17 eV for VRh₃ and Rh–F nearest across (its joined cell's furthest atom, of Rh, moved 2.12 Å; less sure, for a rearranged joined cell and a rearranged bare slab)"], "bonding": "shortest distance across 1.92 Å (V–F, the film's atom first); contacts within 1.17 times their covalent radii and 0.7 Å of both atoms' shortest: V–F 4.9 per nm² at 1.92–1.96 Å, Rh–Ba 11.0 per nm² at 3.43–4.17 Å", "structure": {"cell_A": [[0.0, 7.539, 0.0], [-10.881, -3.769, 0.0], [0.0, 0.0, 48.0]], "symbols": "F Ba F F Ba F F Ba F F Ba F F Ba F F Ba F F Ba F F Ba F F Ba F F Ba F F Ba F F Ba F F Ba F F Ba F F Ba F F Ba F F Ba F F Ba F F Ba F F Ba F F Ba F F Ba F F Ba F F Ba F F Ba F F Ba F F Ba F F Ba F F Ba F F Ba F Rh Rh V Rh Rh Rh V Rh Rh Rh V Rh Rh Rh V Rh Rh Rh V Rh Rh Rh V Rh Rh Rh V Rh Rh Rh V Rh Rh Rh V Rh Rh Rh V Rh Rh Rh V Rh Rh Rh V Rh Rh Rh V Rh Rh Rh V Rh Rh Rh V Rh Rh Rh V Rh Rh Rh V Rh Rh Rh V Rh Rh Rh V Rh Rh Rh V Rh", "substrate_atoms": 90, "positions_from_the_learned_potential_A": [[-8.7, -0.0, 7.39], [-6.53, 1.25, 8.21], [-8.71, 2.51, 9.12], [-6.53, 1.26, 10.86], [-8.71, 2.51, 11.77], [-8.7, -0.0, 12.67], [-8.7, 2.51, 14.44], [-8.7, -0.0, 15.33], [-6.53, 1.26, 16.22], [-8.7, -0.0, 18.0], [-6.53, 1.26, 18.89], [-8.7, 2.51, 19.78], [-6.53, 1.26, 21.55], [-8.71, 2.53, 22.41], [-8.7, -0.02, 23.34], [-8.66, 2.63, 25.08], [-8.81, -0.07, 25.9], [-7.56, 1.67, 27.27], [-4.35, -0.0, 7.39], [-2.18, 1.25, 8.21], [-4.35, 2.51, 9.12], [-2.18, 1.26, 10.86], [-4.36, 2.51, 11.77], [-4.35, -0.0, 12.67], [-4.35, 2.51, 14.44], [-4.35, -0.0, 15.33], [-2.18, 1.26, 16.22], [-4.35, -0.0, 18.0], [-2.18, 1.26, 18.89], [-4.35, 2.51, 19.78], [-2.18, 1.26, 21.55], [-4.37, 2.51, 22.39], [-4.4, 0.03, 23.41], [-4.39, 2.51, 25.22], [-4.38, -0.01, 26.03], [-2.38, 1.35, 27.08], [-6.53, 3.77, 7.39], [-4.36, 5.02, 8.21], [-6.53, -1.26, 9.12], [-4.35, 5.03, 10.86], [-6.53, -1.26, 11.77], [-6.53, 3.77, 12.67], [-6.53, -1.26, 14.44], [-6.53, 3.77, 15.33], [-4.35, 5.03, 16.22], [-6.53, 3.77, 18.0], [-4.35, 5.03, 18.89], [-6.53, -1.26, 19.78], [-4.35, 5.03, 21.55], [-6.52, -1.26, 22.39], [-6.49, 3.8, 23.41], [-6.5, -1.26, 25.22], [-6.51, 3.76, 26.04], [-3.41, 5.41, 27.26], [-10.88, 3.77, 7.39], [-8.71, -2.52, 8.21], [-0.0, 2.51, 9.12], [-8.7, -2.51, 10.86], [-0.0, 2.51, 11.77], [0.0, 0.0, 12.67], [-10.88, -1.26, 14.44], [0.0, 0.0, 15.33], [-8.7, -2.51, 16.22], [0.0, 0.0, 18.0], [-8.7, -2.51, 18.89], [-10.88, -1.26, 19.78], [-8.7, -2.51, 21.55], [-0.0, 2.48, 22.37], [-0.0, 7.53, 23.39], [-0.0, 2.36, 25.11], [-10.88, 3.71, 26.11], [-8.54, -2.43, 27.08], [-2.18, 3.77, 7.39], [-0.0, 5.02, 8.21], [-2.18, 6.28, 9.12], [-10.88, 1.26, 10.86], [-2.18, 6.28, 11.77], [-2.18, 3.77, 12.67], [-2.18, 6.28, 14.44], [-2.18, 3.77, 15.33], [-10.88, 1.26, 16.22], [-2.18, 3.77, 18.0], [0.0, 5.03, 18.89], [-2.18, 6.28, 19.78], [0.0, 5.03, 21.55], [-2.17, 6.3, 22.41], [-2.18, 3.75, 23.34], [-2.23, 6.4, 25.1], [-2.08, 3.7, 25.9], [-0.0, 4.99, 26.35], [-9.49, 3.54, 40.61], [-1.45, -0.23, 40.61], [-2.75, 1.66, 39.46], [-0.04, 1.66, 39.34], [-1.39, -0.23, 38.04], [-9.57, 3.54, 38.04], [-0.03, 1.66, 36.77], [-2.76, 1.66, 36.72], [-9.56, 3.54, 35.42], [-1.4, -0.23, 35.42], [-2.76, 1.66, 34.09], [-0.04, 1.66, 34.09], [-1.39, -0.22, 32.76], [-9.57, 3.55, 32.76], [-0.03, 1.67, 31.48], [-2.76, 1.66, 31.46], [-9.55, 3.52, 30.06], [-1.41, -0.25, 30.06], [-2.8, 1.63, 29.0], [-0.04, 1.68, 29.0], [-4.05, 3.54, 40.61], [-6.89, 3.54, 40.61], [-8.19, -2.11, 39.46], [-5.48, 5.43, 39.34], [-6.83, 3.54, 38.04], [-4.13, 3.54, 38.04], [-5.47, 5.43, 36.77], [-8.2, -2.11, 36.72], [-4.12, 3.54, 35.42], [-6.84, 3.54, 35.42], [-8.2, -2.11, 34.09], [-5.48, 5.43, 34.09], [-6.84, 3.54, 32.77], [-4.12, 3.54, 32.76], [-5.49, 5.43, 31.47], [-8.2, -2.11, 31.46], [-4.11, 3.59, 30.06], [-6.85, 3.49, 30.07], [-8.14, -2.13, 29.0], [-5.63, 5.43, 28.92], [-9.49, -0.23, 40.61], [-1.45, 3.54, 40.61], [-2.75, 5.43, 39.46], [-0.04, 5.43, 39.34], [-1.39, 3.54, 38.04], [-9.57, -0.23, 38.04], [-0.03, 5.43, 36.77], [-2.76, 5.43, 36.72], [-9.56, -0.23, 35.42], [-1.4, 3.54, 35.42], [-2.76, 5.43, 34.09], [-0.04, 5.43, 34.09], [-1.39, 3.53, 32.75], [-9.57, -0.23, 32.75], [-0.03, 5.42, 31.41], [-2.76, 5.43, 31.5], [-9.5, -0.21, 30.03], [-1.46, 3.57, 30.03], [-2.72, 5.44, 29.05], [-0.04, 5.41, 28.89], [-4.05, -0.23, 40.61], [-6.89, -0.23, 40.61], [-8.19, 1.66, 39.46], [-5.48, 1.66, 39.34], [-6.83, -0.23, 38.04], [-4.13, -0.23, 38.04], [-5.47, 1.66, 36.77], [-8.2, 1.66, 36.72], [-4.12, -0.23, 35.42], [-6.84, -0.23, 35.42], [-8.2, 1.66, 34.09], [-5.48, 1.66, 34.09], [-6.84, -0.23, 32.77], [-4.12, -0.22, 32.77], [-5.46, 1.66, 31.46], [-8.2, 1.66, 31.5], [-4.1, -0.27, 30.07], [-6.86, -0.17, 30.06], [-8.24, 1.68, 29.05], [-5.33, 1.66, 28.92]], "relaxed_positions_A": [[-8.7, -0.0, 7.39], [-6.53, 1.25, 8.21], [-8.71, 2.51, 9.12], [-6.53, 1.26, 10.86], [-8.71, 2.51, 11.77], [-8.7, 0.0, 12.67], [-8.7, 2.51, 14.44], [-8.7, 0.0, 15.33], [-6.53, 1.26, 16.22], [-8.7, 0.0, 18.0], [-6.53, 1.26, 18.89], [-8.7, 2.51, 19.78], [-6.53, 1.26, 21.55], [-8.74, 2.53, 22.47], [-8.65, -0.04, 23.29], [-8.57, 2.81, 25.04], [-8.86, -0.07, 25.85], [-7.65, 1.72, 27.17], [-4.35, -0.0, 7.39], [-2.18, 1.25, 8.21], [-4.35, 2.51, 9.12], [-2.18, 1.26, 10.86], [-4.36, 2.51, 11.77], [-4.35, 0.0, 12.67], [-4.35, 2.51, 14.44], [-4.35, 0.0, 15.33], [-2.18, 1.26, 16.22], [-4.35, 0.0, 18.0], [-2.18, 1.26, 18.89], [-4.35, 2.51, 19.78], [-2.18, 1.26, 21.55], [-4.37, 2.5, 22.42], [-4.4, 0.03, 23.4], [-4.36, 2.56, 25.18], [-4.4, 0.05, 26.05], [-2.42, 1.41, 27.08], [-6.53, 3.77, 7.39], [-4.36, 5.02, 8.21], [-6.53, -1.26, 9.12], [-4.35, 5.03, 10.86], [-6.53, -1.26, 11.77], [-6.53, 3.77, 12.67], [-6.53, -1.26, 14.44], [-6.53, 3.77, 15.33], [-4.35, 5.03, 16.22], [-6.53, 3.77, 18.0], [-4.35, 5.03, 18.89], [-6.53, -1.26, 19.78], [-4.35, 5.03, 21.55], [-6.5, -1.27, 22.42], [-6.46, 3.81, 23.4], [-6.52, -1.21, 25.19], [-6.46, 3.82, 26.07], [-3.43, 5.38, 27.16], [-10.88, 3.77, 7.39], [-8.71, -2.52, 8.21], [-0.0, 2.51, 9.12], [-8.7, -2.51, 10.86], [-0.0, 2.51, 11.77], [0.0, 0.0, 12.67], [-10.88, -1.26, 14.44], [0.0, 0.0, 15.33], [-8.7, -2.51, 16.22], [0.0, 0.0, 18.0], [-8.7, -2.51, 18.89], [-10.88, -1.26, 19.78], [-8.7, -2.51, 21.55], [-0.0, 2.52, 22.44], [-0.01, 7.58, 23.32], [-0.0, 2.2, 25.18], [-10.86, 3.56, 26.06], [-8.51, -2.39, 27.08], [-2.18, 3.77, 7.39], [-0.0, 5.02, 8.21], [-2.18, 6.28, 9.12], [-10.88, 1.26, 10.86], [-2.18, 6.28, 11.77], [-2.18, 3.77, 12.67], [-2.18, 6.28, 14.44], [-2.18, 3.77, 15.33], [-10.88, 1.26, 16.22], [-2.18, 3.77, 18.0], [0.0, 5.03, 18.89], [-2.18, 6.28, 19.78], [0.0, 5.03, 21.55], [-2.14, 6.29, 22.47], [-2.23, 3.74, 23.29], [-2.29, 6.52, 25.09], [-2.01, 3.73, 25.85], [0.02, 4.98, 24.95], [-9.51, 3.51, 40.62], [-1.47, -0.27, 40.63], [-2.77, 1.62, 39.48], [-0.05, 1.62, 39.36], [-1.4, -0.26, 38.06], [-9.58, 3.5, 38.06], [-0.05, 1.62, 36.79], [-2.77, 1.62, 36.73], [-9.57, 3.51, 35.44], [-1.41, -0.26, 35.44], [-2.77, 1.62, 34.11], [-0.05, 1.62, 34.11], [-1.41, -0.27, 32.77], [-9.58, 3.51, 32.77], [-0.05, 1.63, 31.49], [-2.74, 1.62, 31.48], [-9.54, 3.45, 30.03], [-1.44, -0.32, 30.03], [-2.73, 1.59, 29.0], [-0.05, 1.63, 29.07], [-4.07, 3.51, 40.62], [-6.91, 3.5, 40.63], [-8.21, -2.15, 39.48], [-5.49, 5.39, 39.36], [-6.84, 3.51, 38.06], [-4.14, 3.5, 38.06], [-5.49, 5.39, 36.79], [-8.21, -2.15, 36.73], [-4.13, 3.51, 35.44], [-6.85, 3.51, 35.44], [-8.21, -2.15, 34.11], [-5.49, 5.39, 34.11], [-6.86, 3.51, 32.78], [-4.13, 3.5, 32.78], [-5.51, 5.39, 31.48], [-8.24, -2.14, 31.47], [-4.09, 3.49, 30.05], [-6.9, 3.51, 30.05], [-8.24, -2.18, 29.0], [-5.53, 5.39, 29.02], [-9.51, -0.26, 40.62], [-1.47, 3.5, 40.63], [-2.77, 5.39, 39.48], [-0.05, 5.39, 39.36], [-1.4, 3.51, 38.06], [-9.58, -0.26, 38.06], [-0.05, 5.39, 36.79], [-2.77, 5.39, 36.73], [-9.57, -0.26, 35.44], [-1.41, 3.51, 35.44], [-2.77, 5.39, 34.11], [-0.05, 5.39, 34.11], [-1.4, 3.51, 32.76], [-9.58, -0.26, 32.77], [-0.05, 5.38, 31.48], [-2.79, 5.39, 31.5], [-9.52, -0.21, 29.99], [-1.47, 3.56, 29.99], [-2.82, 5.41, 29.01], [-0.06, 5.38, 28.87], [-4.07, -0.26, 40.62], [-6.91, -0.27, 40.63], [-8.21, 1.62, 39.48], [-5.49, 1.62, 39.36], [-6.84, -0.26, 38.06], [-4.14, -0.26, 38.06], [-5.49, 1.62, 36.79], [-8.21, 1.62, 36.73], [-4.13, -0.26, 35.44], [-6.85, -0.26, 35.44], [-8.21, 1.62, 34.11], [-5.49, 1.62, 34.11], [-6.86, -0.27, 32.78], [-4.13, -0.25, 32.78], [-5.48, 1.62, 31.48], [-8.2, 1.62, 31.51], [-4.08, -0.25, 30.04], [-6.89, -0.25, 30.05], [-8.17, 1.65, 29.01], [-5.45, 1.63, 29.0]], "largest_force_eV_per_A": 0.078}, "notes_on_the_results": {"warnings": ["The joined cell has rearranged, moving an atom of F in BaF₂ by 1.9 Å, and another search could end elsewhere."]}, "run_times": ["structure search with the learned potential PET-MAD and D3 (170 atoms): 219 s on 16 vCPUs (Intel Xeon).", "r²SCAN+rVV10 potentials and edges of a bulk crystal in our DFT code (3 atoms): 10 s on 16 vCPUs (AMD EPYC).", "HSE06 band edges of a bulk crystal in our DFT code (3 atoms): 6 s on 16 vCPUs (AMD EPYC).", "r²SCAN+rVV10 relaxation of a slab in our DFT code, 7 runs (80 to 170 atoms): 37 to 1,005 s each on 16 vCPUs (Intel Xeon).", "r²SCAN+rVV10 single point of a slab in our DFT code, 3 runs (170 atoms): 384 to 460 s each on 60 vCPUs (Intel Xeon).", "r²SCAN+rVV10 single point of a slab in our DFT code, 4 runs (80 to 90 atoms): 75 to 289 s each on 16 vCPUs (AMD EPYC, Intel Xeon)."]}